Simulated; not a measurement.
{"series": "Guests on sites of Al at the top of the slip by 1/6[1 1 -2] on (1 1 1) in fcc Al", "what_changes": "the guest", "about": "These values are gathered from the members' own records, and the series may have further members that aren't given here. A pair of members is compared in the methods that have both. The methods disagree on it if two put it in opposite orders, each by more than any stated margin, and it's otherwise too close to tell if one is within that margin. Signs are counted likewise. A percentage is null where the mean size is within the margin. Agreement between methods doesn't show that they're right.", "quantities": [{"quantity": "the segregation energy on the site nearest the fault's middle, in eV", "methods_and_checks": ["Each energy is against a site far from the fault, and is negative where the fault binds the guest. r²SCAN relaxed a member in our DFT code, with plane waves and PAW, and any other functional is a single point on that structure, scaled to its own volume but for HSE06 and TASK. These segregation energies haven't been checked against measurements."], "members": [{"member": "a vacancy of Al", "r2SCAN": -0.084, "PBEsol": -0.035, "RPBE": -0.025}, {"member": "Li on a site of Al", "r2SCAN": -0.029, "PBEsol": 0.01, "RPBE": 0.013}, {"member": "Be on a site of Al", "r2SCAN": 0.006, "PBEsol": 0.019, "RPBE": 0.02}, {"member": "Mg on a site of Al", "r2SCAN": -0.055, "PBEsol": -0.032, "RPBE": -0.033}, {"member": "Si on a site of Al", "r2SCAN": -0.079, "PBEsol": -0.066, "RPBE": -0.066}, {"member": "P on a site of Al", "r2SCAN": -0.183, "PBEsol": -0.147, "RPBE": -0.156}, {"member": "S on a site of Al", "note": "The guest lies 0.72 Å off its site at the reference, and not every direction was tried at each site. ", "r2SCAN": -0.335, "PBEsol": -0.238, "RPBE": -0.241}, {"member": "Ca on a site of Al", "r2SCAN": -0.331, "PBEsol": -0.268, "RPBE": -0.275}, {"member": "Ti on a site of Al", "r2SCAN": -0.043, "PBEsol": 0.03, "RPBE": 0.029}, {"member": "V on a site of Al", "note": "In PBEsol the largest moments at the main sites are 0, 0, 0 and 0 μB, unlike r²SCAN's, so its energies are of another magnetic state. In RPBE the largest moments at the main sites are 0.52, 0.75, 0.78 and 0.64 μB, unlike r²SCAN's, so its energies are of another magnetic state.", "r2SCAN": 0.086, "PBEsol": 0.149, "RPBE": 0.146}, {"member": "Cr on a site of Al", "note": "In PBEsol the largest moments at the main sites are 2.07, 2.3, 2.18 and 2.06 μB, unlike r²SCAN's, so its energies are of another magnetic state.", "r2SCAN": 0.074, "PBEsol": 0.162, "RPBE": 0.134}, {"member": "Mn on a site of Al", "note": "In PBEsol the largest moments at the main sites are 2.42, 2.61, 2.51 and 2.37 μB, unlike r²SCAN's, so its energies are of another magnetic state.", "r2SCAN": 0.051, "PBEsol": 0.138, "RPBE": 0.111}, {"member": "Fe on a site of Al", "note": "The two farthest sites differ by 0.020 eV, or 40% of the largest energy near the fault, so the reference is that uncertain. In PBEsol the largest moments at the main sites are 1.2, 1.41, 1.32 and 1.07 μB, unlike r²SCAN's, so its energies are of another magnetic state.", "r2SCAN": 0.05, "PBEsol": 0.134, "RPBE": 0.12}, {"member": "Co on a site of Al", "r2SCAN": 0.014, "PBEsol": 0.027, "RPBE": 0.039}, {"member": "Ni on a site of Al", "r2SCAN": -0.015, "PBEsol": 0.0, "RPBE": 0.012}, {"member": "Cu on a site of Al", "r2SCAN": -0.007, "PBEsol": 0.009, "RPBE": 0.015}, {"member": "Zn on a site of Al", "r2SCAN": -0.017, "PBEsol": -0.008, "RPBE": -0.009}, {"member": "Ga on a site of Al", "r2SCAN": -0.057, "PBEsol": -0.051, "RPBE": -0.054}, {"member": "Ge on a site of Al", "r2SCAN": -0.113, "PBEsol": -0.095, "RPBE": -0.094}, {"member": "As on a site of Al", "r2SCAN": -0.168, "PBEsol": -0.137, "RPBE": -0.135}, {"member": "Se on a site of Al", "r2SCAN": -0.228, "PBEsol": -0.178, "RPBE": -0.192}, {"member": "Y on a site of Al", "r2SCAN": -0.393, "PBEsol": -0.314, "RPBE": -0.313}, {"member": "Zr on a site of Al", "r2SCAN": -0.253, "PBEsol": -0.159, "RPBE": -0.153}, {"member": "Nb on a site of Al", "note": "The two farthest sites differ by 0.021 eV, or 32% of the largest energy near the fault, so the reference is that uncertain.", "r2SCAN": -0.065, "PBEsol": 0.036, "RPBE": 0.042}, {"member": "Mo on a site of Al", "note": "The two farthest sites differ by 0.030 eV, or 29% of the largest energy near the fault, so the reference is that uncertain.", "r2SCAN": 0.102, "PBEsol": 0.183, "RPBE": 0.186}, {"member": "Ru on a site of Al", "r2SCAN": 0.117, "PBEsol": 0.14, "RPBE": 0.139}, {"member": "Rh on a site of Al", "r2SCAN": 0.039, "PBEsol": 0.059, "RPBE": 0.06}, {"member": "Pd on a site of Al", "r2SCAN": -0.001, "PBEsol": 0.021, "RPBE": 0.023, "r2SCAN in VASP": -0.002}, {"member": "Ag on a site of Al", "r2SCAN": -0.028, "PBEsol": -0.003, "RPBE": -0.009}, {"member": "Cd on a site of Al", "r2SCAN": -0.069, "PBEsol": -0.052, "RPBE": -0.063}, {"member": "In on a site of Al", "r2SCAN": -0.103, "PBEsol": -0.097, "RPBE": -0.105}, {"member": "Sn on a site of Al", "r2SCAN": -0.144, "PBEsol": -0.14, "RPBE": -0.144}, {"member": "Sb on a site of Al", "r2SCAN": -0.196, "PBEsol": -0.182, "RPBE": -0.183}, {"member": "Te on a site of Al", "r2SCAN": -0.254, "PBEsol": -0.231, "RPBE": -0.231}, {"member": "La on a site of Al", "r2SCAN": -0.564, "PBEsol": -0.48, "RPBE": -0.479}, {"member": "Hf on a site of Al", "r2SCAN": -0.191, "PBEsol": -0.111, "RPBE": -0.111}, {"member": "Ta on a site of Al", "note": "The two farthest sites differ by 0.018 eV, or 50% of the largest energy near the fault, so the reference is that uncertain.", "r2SCAN": -0.036, "PBEsol": 0.051, "RPBE": 0.055}, {"member": "W on a site of Al", "note": "The two farthest sites differ by 0.030 eV, or 25% of the largest energy near the fault, so the reference is that uncertain.", "r2SCAN": 0.118, "PBEsol": 0.191, "RPBE": 0.194}, {"member": "Re on a site of Al", "note": "The two farthest sites differ by 0.027 eV, or 14% of the largest energy near the fault, so the reference is that uncertain.", "r2SCAN": 0.188, "PBEsol": 0.228, "RPBE": 0.228}, {"member": "Os on a site of Al", "r2SCAN": 0.139, "PBEsol": 0.153, "RPBE": 0.149}, {"member": "Ir on a site of Al", "r2SCAN": 0.042, "PBEsol": 0.051, "RPBE": 0.047}, {"member": "Pt on a site of Al", "r2SCAN": -0.022, "PBEsol": -0.009, "RPBE": -0.011}, {"member": "Au on a site of Al", "r2SCAN": -0.048, "PBEsol": -0.032, "RPBE": -0.034}, {"member": "Pb on a site of Al", "r2SCAN": -0.219, "PBEsol": -0.203, "RPBE": -0.21}, {"member": "Bi on a site of Al", "r2SCAN": -0.263, "PBEsol": -0.24, "RPBE": -0.241, "r2SCAN in VASP": -0.264}], "agreement": {"margin": 0.01, "all methods": {"on_each_member's_sign": {"agree": 34, "disagree": 5, "too_close_to_tell": 6}, "on_each_pair's_order": {"agree": 882, "disagree": 37, "too_close_to_tell": 71}}, "PBEsol against r2SCAN": {"on_each_member's_sign": {"agree": 34, "disagree": 3, "too_close_to_tell": 8}, "on_each_pair's_order": {"agree": 890, "disagree": 36, "too_close_to_tell": 64}, "mean_difference": 0.0411, "mean_absolute_difference_as_percent_of_the_mean_size": 32.9, "mean_absolute_difference_in_changes_between_members_as_percent_of_their_mean_size": 20.6}, "RPBE against r2SCAN": {"on_each_member's_sign": {"agree": 35, "disagree": 5, "too_close_to_tell": 5}, "on_each_pair's_order": {"agree": 890, "disagree": 34, "too_close_to_tell": 66}, "mean_difference": 0.0392, "mean_absolute_difference_as_percent_of_the_mean_size": 31.4, "mean_absolute_difference_in_changes_between_members_as_percent_of_their_mean_size": 20.7}, "r2SCAN in VASP against r2SCAN": {"on_each_member's_sign": {"agree": 1, "disagree": 0, "too_close_to_tell": 1}, "on_each_pair's_order": {"agree": 1, "disagree": 0}, "mean_difference": -0.001, "mean_absolute_difference_as_percent_of_the_mean_size": 0.8, "mean_absolute_difference_in_changes_between_members_as_percent_of_their_mean_size": 0.0}}}, {"quantity": "the segregation energy on the next site, 3.5 Å from the fault's middle, in eV", "methods_and_checks": ["Each energy is against a site far from the fault, and is negative where the fault binds the guest. r²SCAN relaxed a member in our DFT code, with plane waves and PAW, and any other functional is a single point on that structure, scaled to its own volume but for HSE06 and TASK. These segregation energies haven't been checked against measurements."], "members": [{"member": "a vacancy of Al", "r2SCAN": -0.026, "PBEsol": -0.009, "RPBE": -0.008}, {"member": "Li on a site of Al", "r2SCAN": -0.009, "PBEsol": 0.004, "RPBE": 0.005}, {"member": "Be on a site of Al", "r2SCAN": 0.017, "PBEsol": 0.017, "RPBE": 0.016}, {"member": "Mg on a site of Al", "r2SCAN": -0.014, "PBEsol": -0.006, "RPBE": -0.005}, {"member": "Si on a site of Al", "r2SCAN": -0.01, "PBEsol": -0.008, "RPBE": -0.006}, {"member": "P on a site of Al", "r2SCAN": -0.035, "PBEsol": -0.026, "RPBE": -0.033}, {"member": "S on a site of Al", "note": "The guest lies 0.72 Å off its site at the reference, and not every direction was tried at each site. ", "r2SCAN": -0.071, "PBEsol": -0.036, "RPBE": -0.029}, {"member": "Ca on a site of Al", "r2SCAN": -0.117, "PBEsol": -0.083, "RPBE": -0.081}, {"member": "Ti on a site of Al", "r2SCAN": -0.03, "PBEsol": 0.01, "RPBE": 0.016}, {"member": "V on a site of Al", "note": "In PBEsol the largest moments at the main sites are 0, 0, 0 and 0 μB, unlike r²SCAN's, so its energies are of another magnetic state. In RPBE the largest moments at the main sites are 0.52, 0.75, 0.78 and 0.64 μB, unlike r²SCAN's, so its energies are of another magnetic state.", "r2SCAN": 0.007, "PBEsol": 0.05, "RPBE": 0.052}, {"member": "Cr on a site of Al", "note": "In PBEsol the largest moments at the main sites are 2.07, 2.3, 2.18 and 2.06 μB, unlike r²SCAN's, so its energies are of another magnetic state.", "r2SCAN": 0.016, "PBEsol": 0.061, "RPBE": 0.052}, {"member": "Mn on a site of Al", "note": "In PBEsol the largest moments at the main sites are 2.42, 2.61, 2.51 and 2.37 μB, unlike r²SCAN's, so its energies are of another magnetic state.", "r2SCAN": 0.021, "PBEsol": 0.068, "RPBE": 0.056}, {"member": "Fe on a site of Al", "note": "The two farthest sites differ by 0.020 eV, or 40% of the largest energy near the fault, so the reference is that uncertain. In PBEsol the largest moments at the main sites are 1.2, 1.41, 1.32 and 1.07 μB, unlike r²SCAN's, so its energies are of another magnetic state.", "r2SCAN": 0.045, "PBEsol": 0.083, "RPBE": 0.074}, {"member": "Co on a site of Al", "r2SCAN": 0.063, "PBEsol": 0.075, "RPBE": 0.073}, {"member": "Ni on a site of Al", "r2SCAN": 0.051, "PBEsol": 0.056, "RPBE": 0.054}, {"member": "Cu on a site of Al", "r2SCAN": 0.034, "PBEsol": 0.035, "RPBE": 0.032}, {"member": "Zn on a site of Al", "r2SCAN": 0.017, "PBEsol": 0.014, "RPBE": 0.011}, {"member": "Ga on a site of Al", "r2SCAN": 0.003, "PBEsol": 0.0, "RPBE": -0.001}, {"member": "Ge on a site of Al", "r2SCAN": -0.009, "PBEsol": -0.007, "RPBE": -0.007}, {"member": "As on a site of Al", "r2SCAN": -0.019, "PBEsol": -0.014, "RPBE": -0.013}, {"member": "Se on a site of Al", "r2SCAN": -0.038, "PBEsol": -0.025, "RPBE": -0.031}, {"member": "Y on a site of Al", "r2SCAN": -0.137, "PBEsol": -0.088, "RPBE": -0.084}, {"member": "Zr on a site of Al", "r2SCAN": -0.075, "PBEsol": -0.025, "RPBE": -0.018}, {"member": "Nb on a site of Al", "note": "The two farthest sites differ by 0.021 eV, or 32% of the largest energy near the fault, so the reference is that uncertain.", "r2SCAN": -0.013, "PBEsol": 0.031, "RPBE": 0.038}, {"member": "Mo on a site of Al", "note": "The two farthest sites differ by 0.030 eV, or 29% of the largest energy near the fault, so the reference is that uncertain.", "r2SCAN": 0.039, "PBEsol": 0.075, "RPBE": 0.08}, {"member": "Ru on a site of Al", "r2SCAN": 0.083, "PBEsol": 0.102, "RPBE": 0.102}, {"member": "Rh on a site of Al", "r2SCAN": 0.075, "PBEsol": 0.086, "RPBE": 0.084}, {"member": "Pd on a site of Al", "r2SCAN": 0.057, "PBEsol": 0.062, "RPBE": 0.058, "r2SCAN in VASP": 0.056}, {"member": "Ag on a site of Al", "r2SCAN": 0.036, "PBEsol": 0.038, "RPBE": 0.033}, {"member": "Cd on a site of Al", "r2SCAN": 0.017, "PBEsol": 0.017, "RPBE": 0.012}, {"member": "In on a site of Al", "r2SCAN": 0.003, "PBEsol": 0.0, "RPBE": -0.004}, {"member": "Sn on a site of Al", "r2SCAN": -0.011, "PBEsol": -0.013, "RPBE": -0.015}, {"member": "Sb on a site of Al", "r2SCAN": -0.025, "PBEsol": -0.024, "RPBE": -0.023}, {"member": "Te on a site of Al", "r2SCAN": -0.04, "PBEsol": -0.037, "RPBE": -0.036}, {"member": "La on a site of Al", "r2SCAN": -0.219, "PBEsol": -0.17, "RPBE": -0.171}, {"member": "Hf on a site of Al", "r2SCAN": -0.063, "PBEsol": -0.019, "RPBE": -0.013}, {"member": "Ta on a site of Al", "note": "The two farthest sites differ by 0.018 eV, or 50% of the largest energy near the fault, so the reference is that uncertain.", "r2SCAN": -0.009, "PBEsol": 0.032, "RPBE": 0.038}, {"member": "W on a site of Al", "note": "The two farthest sites differ by 0.030 eV, or 25% of the largest energy near the fault, so the reference is that uncertain.", "r2SCAN": 0.042, "PBEsol": 0.077, "RPBE": 0.081}, {"member": "Re on a site of Al", "note": "The two farthest sites differ by 0.027 eV, or 14% of the largest energy near the fault, so the reference is that uncertain.", "r2SCAN": 0.079, "PBEsol": 0.106, "RPBE": 0.108}, {"member": "Os on a site of Al", "r2SCAN": 0.096, "PBEsol": 0.113, "RPBE": 0.114}, {"member": "Ir on a site of Al", "r2SCAN": 0.091, "PBEsol": 0.099, "RPBE": 0.097}, {"member": "Pt on a site of Al", "r2SCAN": 0.073, "PBEsol": 0.073, "RPBE": 0.069}, {"member": "Au on a site of Al", "r2SCAN": 0.052, "PBEsol": 0.047, "RPBE": 0.043}, {"member": "Pb on a site of Al", "r2SCAN": -0.024, "PBEsol": -0.023, "RPBE": -0.027}, {"member": "Bi on a site of Al", "r2SCAN": -0.039, "PBEsol": -0.035, "RPBE": -0.036, "r2SCAN in VASP": -0.04}], "agreement": {"margin": 0.01, "all methods": {"on_each_member's_sign": {"agree": 34, "disagree": 2, "too_close_to_tell": 9}, "on_each_pair's_order": {"agree": 777, "disagree": 44, "too_close_to_tell": 169}}, "PBEsol against r2SCAN": {"on_each_member's_sign": {"agree": 34, "disagree": 1, "too_close_to_tell": 10}, "on_each_pair's_order": {"agree": 797, "disagree": 32, "too_close_to_tell": 161}, "mean_difference": 0.0178, "mean_absolute_difference_as_percent_of_the_mean_size": 40.5, "mean_absolute_difference_in_changes_between_members_as_percent_of_their_mean_size": 31.4}, "RPBE against r2SCAN": {"on_each_member's_sign": {"agree": 34, "disagree": 2, "too_close_to_tell": 9}, "on_each_pair's_order": {"agree": 782, "disagree": 42, "too_close_to_tell": 166}, "mean_difference": 0.0172, "mean_absolute_difference_as_percent_of_the_mean_size": 42.4, "mean_absolute_difference_in_changes_between_members_as_percent_of_their_mean_size": 34.9}, "r2SCAN in VASP against r2SCAN": {"on_each_member's_sign": {"agree": 2, "disagree": 0}, "on_each_pair's_order": {"agree": 1, "disagree": 0}, "mean_difference": -0.001, "mean_absolute_difference_as_percent_of_the_mean_size": 2.1, "mean_absolute_difference_in_changes_between_members_as_percent_of_their_mean_size": 0.0}}}]}